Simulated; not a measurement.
{"material": "Fm-3m La(111) on Fm-3m Li₂S(110)", "family": "metals on semiconductors and insulators", "design": {"substrate": "Li2S", "film": "La Fm-3m", "fit": 1}, "method": "One abrupt interface between two stoichiometric slabs in vacuum, at 0 K, with the film strained to the substrate. Indices are on the axes of each space group's standard setting. Each crystal was relaxed beforehand in r²SCAN+rVV10 in VASP. The learned potential PET-MAD ranked its faces and endings, and with D3 chose the arrangement, and but for magnetic metals and some other magnets set the film's thinning and inner displacements and each slab's far face, which DFT holds as they are. r²SCAN+rVV10 in our DFT code (PAW, 480 eV, dipole correction) relaxed up to 6 Å on each side of the interface, and the same atoms of each slab alone, for up to three pairs of endings. The values are those of the pair with the highest work of separation less the cost of its two cuts, which is the potential's less what the bare slabs gain in DFT. Band edges are those of the unstrained bulk crystals in HSE06, plus any spin–orbit shift from r²SCAN in VASP, lined up by the atoms' potentials in each slab's middle, and followed to the interface along any field there.", "check_against_measurements": {"summary": "The barriers were compared with published measurements on 249 pairs, whatever face was measured and with a pair's two barriers related by its measured gap, and were 0.45 eV off for electrons and 0.53 for holes (root mean square), with the largest misses on wide gaps. Their differences between two substrates under one metal beat predicting none, though for electrons only narrowly without the gaps of over 5 eV, but those between two metals on one substrate didn't: they were 0.44 eV off against 0.38, though 70% of those measured at 0.2 eV or more had the right sign. The works were compared with those of 62 pairs, mostly from liquid drops on ceramics or glass and then raised by 28% (the median by which the solid metals' calculated surface energies exceed their liquids' measured surface tensions), and were 0.76 J/m² too high on average, most of all on nitrides, SiC and diamond, and their differences were worse than predicting none (1.04 against 0.54 J/m²). The dipole is unchecked. Where two metals' barriers were calculated to differ by 0.65 eV or more, the measured difference was typically a third of that, so a ranking of metals is the calculation's, and may not hold in real contacts. The 25 electron barriers that were calculated at 0.6 eV or less, with 1.5 eV or more for holes, were 0.5 eV too low on average. About a fifth of the library was added after this comparison: most of its magnets, ordered alloys and semimetals, every crystal of over 24 atoms, and those with Pr, Nd or a noble gas. Eleven electron barriers with those metals, seven of them Cr's, were then 0.77 eV off, or 0.43 without Cr on BN, which was 2.2 eV too low. Three more were stopped unfinished.", "properties": {"electron barrier": {"bar": "missed, with an error in a change of substrate of 0.63 eV, against a bar of 0.40 and 1.31 for predicting no change", "least_change_taken_as_resolved": "0.65 eV"}, "hole barrier": {"bar": "missed, with an error in a change of substrate of 0.80 eV, against a bar of 0.40 and 1.71 for predicting no change", "least_change_taken_as_resolved": "0.8 eV"}}, "failed": {"a barrier's change between two metals on one substrate": "an error of 0.44 eV, against a bar of 0.40 and 0.38 for predicting no change", "work of separation": "an error in a change of 1.04 J/m², against a bar of 0.45 and 0.54 for predicting no change"}}, "known_limit": "Against measurements of liquid metals on crystals with a gap, this method's works of separation did worse than predicting no change. They are those of ideal, clean faces, and can be many times the measured ones, above all on diamond, SiC and nitrides. Our DFT code often warns that a k-mesh, which is shifted off Γ, lacks the crystal's symmetry. For 107 bulk crystals with that warning, the HSE06 gaps were within 0.1 eV of VASP's. Its effect on the slabs is untested.", "warnings": ["Nothing tests how far the two crystals would react in time, or whether this interface could be grown. Other faces, endings or oxygen contents can give very different values."], "caution": "Some of these results are doubtful; see the notes after them.", "substrate": {"formula": "Li2S", "space_group": "Fm-3m", "lattice_lengths_A": [5.66, 5.66, 5.66], "face": "(110)", "cells_in_the_ending": 1, "outer_planes_before_relaxing": "Li₂S, Li₂S at 2.0 Å", "on_the_relaxed_bare_face": "each element's outermost atom lies at a depth of 0.0 Å for S and 0.1 Å for Li", "hse06_gap_eV": 4.32, "r2scan_rvv10_gap_without_spin_orbit_coupling_eV": 3.8, "spin_orbit_coupling_included": false, "bare_ionisation_energy_eV": 6.12, "bare_electron_affinity_eV": 1.79}, "film": {"formula": "La", "space_group": "Fm-3m", "lattice_lengths_A": [5.255, 5.255, 5.255], "face": "(111)", "cells_in_the_ending": 1, "outer_planes_before_relaxing": "La, La at 3.0 Å", "note": "The lattice lengths are the unstrained crystal's, and the bare levels the strained film's.", "bare_work_function_eV": 3.39}, "fit": "13 cells of La(111) on 7 of Li₂S(110), with [2-31] along [1-11], in 158.6 Å² and 241 atoms; the film is strained by +2.5% and −0.5% in the plane and −0.8% along its normal", "values": {"electron_barrier_eV": 0.64, "hole_barrier_eV": 3.69, "work_of_separation_J_per_m2": 0.97, "shortest_distance_across_A": 3.02, "interface_dipole_eV": 0.96}, "standard_errors": {}, "definitions": {"electron_barrier_eV": "The substrate's conduction edge less the Fermi level.", "hole_barrier_eV": "The Fermi level less the substrate's valence edge.", "work_of_separation_J_per_m2": "The energy to part the interface into two relaxed slabs, with the film still strained.", "shortest_distance_across_A": "The shortest distance between an atom of the substrate and one of the film.", "interface_dipole_eV": "How far joining raises the film's levels against the substrate's, from where a common vacuum level puts them."}, "search": ["the learned potential PET-MAD, with D3's dispersion, relaxed 32 placings, and has a work of separation of 0.98 J/m² for this one", "Li₂S ends, before relaxing and in one cell of its face, in Li₂S, Li₂S at 2.0 Å"], "other_endings": [], "bonding": "shortest distance across 3.02 Å (La–Li, the film's atom first); contacts within 1.17 times their covalent radii and 0.7 Å of both atoms' shortest: La–Li 18.3 per nm² at 3.02–3.75 Å, La–S 11.4 per nm² at 3.11–3.58 Å", "structure": {"cell_A": [[-8.004, 5.66, 0.0], [-12.006, -11.32, 0.0], [0.0, 0.0, 40.32]], "symbols": "Li Li S Li Li S Li Li S Li Li S Li Li S Li Li S Li Li S Li Li S Li Li S Li Li S Li Li S Li Li S Li Li S Li Li S Li Li S Li Li S Li Li S Li Li S Li Li S Li Li S Li Li S Li Li S Li Li S Li Li S Li Li S Li Li S Li Li S Li Li S Li Li S Li Li S Li Li S Li Li S Li Li S Li Li S Li Li S Li Li S Li Li S Li Li S Li Li S Li Li S Li Li S Li Li S Li Li S Li Li S Li Li S Li Li S Li Li S Li Li S Li Li S Li Li S Li Li S Li Li S Li Li S Li Li S Li Li S Li Li S Li Li S Li Li S Li Li S Li Li S Li Li S Li Li S Li Li S La La La La La La La La La La La La La La La La La La La La La La La La La La La La La La La La La La La La La La La La La La La La La La La La La La La La", "substrate_atoms": 189, "positions_from_the_learned_potential_A": [[-14.01, -4.4, 6.69], [-14.0, -1.27, 6.69], [-16.0, -5.66, 6.62], [-8.0, -7.06, 8.6], [-16.01, -4.26, 8.6], [-14.01, -2.83, 8.55], [-14.01, -4.25, 10.58], [-14.01, -1.41, 10.58], [-12.0, -5.66, 10.6], [-12.01, -1.41, 12.58], [-16.01, -4.24, 12.58], [-14.01, -2.83, 12.58], [-14.01, -4.24, 14.58], [-14.01, -1.41, 14.58], [-16.01, -5.66, 14.58], [-8.0, -7.07, 16.58], [-12.01, -4.24, 16.58], [-14.01, -2.83, 16.58], [-14.01, -4.25, 18.53], [-14.01, -1.41, 18.52], [-16.01, -5.66, 18.61], [-8.02, -7.09, 20.52], [-16.0, -4.26, 20.55], [-14.02, -2.83, 20.54], [-13.94, -4.14, 22.49], [-14.09, -1.41, 22.45], [-16.05, -5.77, 22.71], [-10.0, -4.4, 6.69], [-10.0, -1.27, 6.69], [-12.0, -5.66, 6.62], [-12.01, -1.4, 8.6], [-12.01, -4.26, 8.6], [-10.0, -2.83, 8.55], [-10.01, -4.25, 10.58], [-10.0, -1.41, 10.58], [-8.0, -5.66, 10.6], [-8.0, -1.41, 12.58], [-12.01, -4.24, 12.58], [-10.01, -2.83, 12.58], [-10.01, -4.24, 14.58], [-10.01, -1.41, 14.58], [-12.01, -5.66, 14.58], [-12.01, -1.41, 16.58], [-8.0, -4.24, 16.58], [-10.01, -2.83, 16.58], [-10.01, -4.24, 18.52], [-10.0, -1.41, 18.53], [-12.0, -5.66, 18.6], [-12.02, -1.42, 20.52], [-12.0, -4.24, 20.54], [-10.01, -2.82, 20.55], [-9.94, -4.19, 22.47], [-10.1, -1.49, 22.5], [-12.05, -5.68, 22.68], [-10.0, 1.26, 6.69], [-2.0, -1.27, 6.69], [-12.0, 0.0, 6.62], [-4.0, -1.4, 8.6], [-12.01, 1.4, 8.6], [-10.0, 2.83, 8.55], [-10.01, 1.41, 10.58], [-2.0, -1.41, 10.58], [-8.0, 0.0, 10.6], [-8.0, 4.24, 12.58], [-12.01, 1.41, 12.58], [-10.01, 2.83, 12.58], [-10.01, 1.41, 14.58], [-2.0, -1.41, 14.58], [-12.01, -0.0, 14.58], [-4.0, -1.41, 16.58], [-8.0, 1.41, 16.58], [-10.01, 2.83, 16.58], [-10.01, 1.41, 18.52], [-2.01, -1.41, 18.53], [-12.01, -0.0, 18.6], [-4.03, -1.4, 20.54], [-12.01, 1.44, 20.51], [-10.03, 2.82, 20.54], [-10.0, 1.28, 22.36], [-2.13, -1.47, 22.49], [-12.01, 0.01, 22.64], [-6.0, -4.4, 6.69], [-6.0, -1.27, 6.69], [-8.0, -5.66, 6.62], [-8.0, -1.4, 8.6], [-8.0, -4.26, 8.6], [-6.0, -2.83, 8.55], [-6.0, -4.25, 10.58], [-6.0, -1.41, 10.58], [-12.0, 0.0, 10.6], [-4.0, -1.41, 12.58], [-8.0, -4.24, 12.58], [-6.0, -2.83, 12.58], [-6.0, -4.24, 14.58], [-6.0, -1.41, 14.58], [-8.0, -5.66, 14.58], [-8.0, -1.41, 16.58], [-12.01, 1.41, 16.58], [-6.0, -2.83, 16.58], [-6.01, -4.25, 18.53], [-6.01, -1.41, 18.53], [-8.01, -5.66, 18.6], [-8.0, -1.41, 20.56], [-8.02, -4.23, 20.52], [-6.01, -2.82, 20.57], [-5.97, -4.36, 22.37], [-6.05, -1.57, 22.59], [-8.03, -5.66, 22.64], [-6.0, 1.26, 6.69], [-18.01, -6.92, 6.69], [-8.0, 0.0, 6.62], [-8.0, 4.26, 8.6], [-8.0, 1.4, 8.6], [-6.0, 2.83, 8.55], [-6.0, 1.41, 10.58], [-18.01, -7.07, 10.58], [-4.0, 0.0, 10.6], [-16.01, -7.07, 12.58], [-8.0, 1.41, 12.58], [-6.0, 2.83, 12.58], [-6.0, 1.41, 14.58], [-6.0, 4.24, 14.58], [-8.0, -0.0, 14.58], [-8.0, 4.24, 16.58], [-4.0, 1.41, 16.58], [-6.0, 2.83, 16.58], [-6.0, 1.41, 18.52], [-18.01, -7.07, 18.52], [-8.01, -0.0, 18.61], [-8.03, 4.22, 20.54], [-7.99, 1.44, 20.51], [-6.0, 2.83, 20.52], [-5.97, 1.37, 22.36], [-6.02, 4.24, 22.41], [-7.94, 0.07, 22.71], [-2.0, 1.26, 6.69], [-14.0, -6.92, 6.69], [-4.0, 0.0, 6.62], [-16.01, -7.06, 8.6], [-4.0, 1.4, 8.6], [-14.01, -8.49, 8.55], [-2.0, 1.41, 10.58], [-14.01, -7.07, 10.58], [-20.01, -5.66, 10.6], [-12.01, -7.07, 12.58], [-4.0, 1.41, 12.58], [-14.01, -8.49, 12.58], [-2.0, 1.41, 14.58], [-14.01, -7.07, 14.58], [-4.0, -0.0, 14.58], [-16.01, -7.07, 16.58], [-12.01, -9.9, 16.58], [-14.01, -8.49, 16.58], [-2.0, 1.41, 18.52], [-14.0, -7.07, 18.52], [-4.0, 0.0, 18.61], [-16.0, -7.09, 20.54], [-3.97, 1.45, 20.53], [-13.98, -8.49, 20.54], [-13.87, -9.88, 22.44], [-14.03, -7.04, 22.47], [-3.96, 0.16, 22.71], [-18.01, -4.4, 6.69], [-10.0, -6.92, 6.69], [-20.01, -5.66, 6.62], [-12.01, -7.06, 8.6], [-12.01, -9.92, 8.6], [-10.0, -8.49, 8.55], [-18.01, -4.25, 10.58], [-10.0, -7.07, 10.58], [-16.01, -5.66, 10.6], [-8.0, -7.07, 12.58], [-12.01, -9.9, 12.58], [-10.01, -8.49, 12.58], [-18.01, -4.24, 14.58], [-10.01, -7.07, 14.58], [0.0, 0.0, 14.58], [-12.01, -7.07, 16.58], [-16.01, -4.24, 16.58], [-10.01, -8.49, 16.58], [-18.01, -4.25, 18.53], [-10.01, -7.07, 18.53], [-8.0, 5.65, 18.61], [-12.01, -7.08, 20.54], [-11.97, -9.92, 20.53], [-10.0, -8.5, 20.56], [-17.95, -4.18, 22.49], [-10.07, -7.02, 22.45], [-8.02, 5.47, 22.72], [-8.3, 3.2, 33.7], [-10.03, 1.86, 30.95], [-2.65, -2.09, 27.7], [-8.13, 2.66, 24.68], [-3.99, -2.9, 33.7], [-5.72, -4.23, 30.95], [-6.34, -2.57, 27.78], [-11.58, 2.05, 25.1], [-6.14, 0.15, 33.7], [-7.87, -1.19, 30.95], [-8.52, 0.68, 27.84], [-5.75, -0.12, 25.3], [-13.53, -0.72, 33.7], [-15.26, -2.06, 30.95], [-7.81, -6.01, 27.77], [-12.66, -1.53, 25.21], [-7.68, -3.33, 33.7], [-9.41, -4.67, 30.95], [-10.07, -3.0, 27.88], [-7.26, -4.08, 25.25], [-9.84, -0.29, 33.7], [-11.57, -1.62, 30.95], [-12.13, 0.12, 27.77], [-9.01, -1.15, 25.33], [-9.22, -6.82, 33.7], [-10.95, -8.15, 30.95], [-11.5, -6.47, 27.78], [-8.37, -7.53, 25.12], [-11.38, -3.77, 33.7], [-13.1, -5.1, 30.95], [-13.78, -3.47, 27.89], [-10.96, -4.47, 25.31], [-18.77, -4.64, 33.7], [-0.48, -0.32, 30.95], [-13.04, -9.98, 27.91], [-18.3, -5.31, 25.23], [-12.92, -7.25, 33.7], [-14.64, -8.59, 30.95], [-15.19, -6.99, 27.67], [-12.17, -7.85, 25.08], [-15.07, -4.2, 33.7], [-16.8, -5.54, 30.95], [-17.42, -3.92, 27.86], [-14.64, -4.92, 25.3], [-2.45, 0.58, 33.7], [-4.18, -0.75, 30.95], [-4.7, 0.93, 28.09], [-2.06, 0.18, 25.24], [-16.61, -7.69, 33.7], [-6.33, 2.3, 30.95], [-6.84, 3.76, 27.58], [-4.07, 2.77, 24.8]], "relaxed_positions_A": [[-14.01, -4.4, 6.69], [-14.0, -1.27, 6.69], [-16.0, -5.66, 6.62], [-8.0, -7.06, 8.6], [-16.01, -4.26, 8.6], [-14.01, -2.83, 8.55], [-14.01, -4.25, 10.58], [-14.01, -1.41, 10.58], [-12.0, -5.66, 10.6], [-12.01, -1.41, 12.58], [-16.01, -4.24, 12.58], [-14.01, -2.83, 12.58], [-14.01, -4.24, 14.58], [-14.01, -1.41, 14.58], [-16.01, -5.66, 14.58], [-8.0, -7.07, 16.58], [-12.01, -4.24, 16.58], [-14.01, -2.83, 16.58], [-14.0, -4.25, 18.56], [-14.01, -1.41, 18.56], [-16.0, -5.67, 18.59], [-8.01, -7.08, 20.58], [-15.98, -4.27, 20.6], [-14.01, -2.83, 20.53], [-13.91, -4.14, 22.52], [-14.09, -1.42, 22.49], [-16.02, -5.76, 22.7], [-10.0, -4.4, 6.69], [-10.0, -1.27, 6.69], [-12.0, -5.66, 6.62], [-12.01, -1.4, 8.6], [-12.01, -4.26, 8.6], [-10.0, -2.83, 8.55], [-10.01, -4.25, 10.58], [-10.0, -1.41, 10.58], [-8.0, -5.66, 10.6], [-8.0, -1.41, 12.58], [-12.01, -4.24, 12.58], [-10.01, -2.83, 12.58], [-10.01, -4.24, 14.58], [-10.01, -1.41, 14.58], [-12.01, -5.66, 14.58], [-12.01, -1.41, 16.58], [-8.0, -4.24, 16.58], [-10.01, -2.83, 16.58], [-10.01, -4.24, 18.56], [-10.01, -1.41, 18.56], [-12.0, -5.66, 18.58], [-12.02, -1.41, 20.57], [-11.99, -4.25, 20.59], [-10.01, -2.82, 20.54], [-9.92, -4.19, 22.51], [-10.13, -1.5, 22.54], [-12.01, -5.69, 22.68], [-10.0, 1.26, 6.69], [-2.0, -1.27, 6.69], [-12.0, 0.0, 6.62], [-4.0, -1.4, 8.6], [-12.01, 1.4, 8.6], [-10.0, 2.83, 8.55], [-10.01, 1.41, 10.58], [-2.0, -1.41, 10.58], [-8.0, 0.0, 10.6], [-8.0, 4.24, 12.58], [-12.01, 1.41, 12.58], [-10.01, 2.83, 12.58], [-10.01, 1.41, 14.58], [-2.0, -1.41, 14.58], [-12.01, 0.0, 14.58], [-4.0, -1.41, 16.58], [-8.0, 1.41, 16.58], [-10.01, 2.83, 16.58], [-10.01, 1.41, 18.56], [-2.01, -1.41, 18.56], [-12.01, 0.0, 18.58], [-4.03, -1.39, 20.6], [-12.02, 1.43, 20.57], [-10.03, 2.82, 20.54], [-10.02, 1.3, 22.42], [-2.11, -1.48, 22.53], [-12.03, 0.01, 22.66], [-6.0, -4.4, 6.69], [-6.0, -1.27, 6.69], [-8.0, -5.66, 6.62], [-8.0, -1.4, 8.6], [-8.0, -4.26, 8.6], [-6.0, -2.83, 8.55], [-6.0, -4.25, 10.58], [-6.0, -1.41, 10.58], [-12.0, 0.0, 10.6], [-4.0, -1.41, 12.58], [-8.0, -4.24, 12.58], [-6.0, -2.83, 12.58], [-6.0, -4.24, 14.58], [-6.0, -1.41, 14.58], [-8.0, -5.66, 14.58], [-8.0, -1.41, 16.58], [-12.01, 1.41, 16.58], [-6.0, -2.83, 16.58], [-6.01, -4.24, 18.56], [-6.01, -1.41, 18.57], [-8.01, -5.66, 18.58], [-8.02, -1.39, 20.62], [-8.01, -4.24, 20.58], [-6.02, -2.82, 20.55], [-5.99, -4.32, 22.45], [-6.08, -1.56, 22.6], [-8.02, -5.67, 22.67], [-6.0, 1.26, 6.69], [-18.01, -6.92, 6.69], [-8.0, 0.0, 6.62], [-8.0, 4.26, 8.6], [-8.0, 1.4, 8.6], [-6.0, 2.83, 8.55], [-6.0, 1.41, 10.58], [-18.01, -7.07, 10.58], [-4.0, 0.0, 10.6], [-16.01, -7.07, 12.58], [-8.0, 1.41, 12.58], [-6.0, 2.83, 12.58], [-6.0, 1.41, 14.58], [-6.0, 4.24, 14.58], [-8.0, 0.0, 14.58], [-8.0, 4.24, 16.58], [-4.0, 1.41, 16.58], [-6.0, 2.83, 16.58], [-6.0, 1.41, 18.56], [-18.01, -7.07, 18.56], [-8.01, 0.0, 18.59], [-8.03, 4.22, 20.6], [-8.0, 1.44, 20.57], [-6.0, 2.83, 20.53], [-5.97, 1.38, 22.43], [-6.01, 4.23, 22.47], [-7.98, 0.09, 22.73], [-2.0, 1.26, 6.69], [-14.0, -6.92, 6.69], [-4.0, 0.0, 6.62], [-16.01, -7.06, 8.6], [-4.0, 1.4, 8.6], [-14.01, -8.49, 8.55], [-2.0, 1.41, 10.58], [-14.01, -7.07, 10.58], [-20.01, -5.66, 10.6], [-12.01, -7.07, 12.58], [-4.0, 1.41, 12.58], [-14.01, -8.49, 12.58], [-2.0, 1.41, 14.58], [-14.01, -7.07, 14.58], [-4.0, 0.0, 14.58], [-16.01, -7.07, 16.58], [-12.01, -9.9, 16.58], [-14.01, -8.49, 16.58], [-1.99, 1.41, 18.56], [-14.0, -7.07, 18.56], [-4.0, 0.0, 18.59], [-16.0, -7.09, 20.59], [-3.97, 1.44, 20.58], [-13.97, -8.49, 20.54], [-13.89, -9.87, 22.47], [-14.01, -7.05, 22.51], [-3.96, 0.14, 22.71], [-18.01, -4.4, 6.69], [-10.0, -6.92, 6.69], [-20.01, -5.66, 6.62], [-12.01, -7.06, 8.6], [-12.01, -9.92, 8.6], [-10.0, -8.49, 8.55], [-18.01, -4.25, 10.58], [-10.0, -7.07, 10.58], [-16.01, -5.66, 10.6], [-8.0, -7.07, 12.58], [-12.01, -9.9, 12.58], [-10.01, -8.49, 12.58], [-18.01, -4.24, 14.58], [-10.01, -7.07, 14.58], [0.0, 0.0, 14.58], [-12.01, -7.07, 16.58], [-16.01, -4.24, 16.58], [-10.01, -8.49, 16.58], [-18.0, -4.25, 18.56], [-10.0, -7.08, 18.56], [-8.0, 5.65, 18.59], [-12.0, -7.08, 20.58], [-11.97, -9.93, 20.58], [-9.99, -8.5, 20.54], [-17.93, -4.16, 22.53], [-10.05, -7.04, 22.49], [-8.01, 5.51, 22.71], [-8.35, 2.77, 33.79], [-10.07, 1.43, 31.04], [-2.6, -2.05, 27.87], [-8.09, 2.62, 24.81], [-4.04, -3.33, 33.79], [-5.76, -4.66, 31.04], [-6.31, -2.53, 27.97], [-11.62, 2.08, 25.16], [-6.19, -0.28, 33.79], [-7.92, -1.61, 31.04], [-8.48, 0.68, 27.99], [-5.74, -0.18, 25.34], [-13.58, -1.15, 33.79], [-15.31, -2.48, 31.04], [-7.79, -6.0, 27.89], [-12.68, -1.54, 25.29], [-7.73, -3.76, 33.79], [-9.46, -5.1, 31.04], [-10.06, -3.0, 28.04], [-7.3, -4.04, 25.34], [-9.88, -0.71, 33.79], [-11.61, -2.05, 31.04], [-12.11, 0.16, 27.89], [-9.06, -1.14, 25.41], [-9.27, -7.24, 33.79], [-11.0, -8.58, 31.04], [-11.47, -6.44, 27.89], [-8.39, -7.54, 25.21], [-11.42, -4.2, 33.79], [-13.15, -5.53, 31.04], [-13.76, -3.43, 28.06], [-10.99, -4.45, 25.35], [-18.81, -5.07, 33.79], [-0.53, -0.74, 31.04], [-13.03, -9.96, 28.07], [-18.34, -5.28, 25.31], [-12.96, -7.68, 33.79], [-14.69, -9.02, 31.04], [-15.16, -6.97, 27.81], [-12.19, -7.9, 25.16], [-15.12, -4.63, 33.79], [-16.84, -5.97, 31.04], [-17.41, -3.88, 28.03], [-14.66, -4.88, 25.35], [-2.5, 0.16, 33.79], [-4.22, -1.18, 31.04], [-4.7, 0.98, 28.15], [-2.06, 0.17, 25.28], [-16.66, -8.12, 33.79], [-6.38, 1.87, 31.04], [-6.81, 3.82, 27.75], [-4.07, 2.87, 24.91]], "largest_force_eV_per_A": 0.264}, "notes_on_the_results": {"warnings": ["Alone, the slab of La has rearranged, moving an atom of La by 2.1 Å. Its bare levels are that slab's, and the work is measured against it.", "Relaxation hadn't settled in the joined cell (0.26 eV/Å)."]}, "run_times": ["structure search with the learned potential PET-MAD and D3 (241 atoms): 598 s on 16 vCPUs (AMD EPYC).", "r²SCAN+rVV10 potentials and edges of a bulk crystal in our DFT code (3 atoms): 6 s on 16 vCPUs (AMD EPYC).", "HSE06 band edges of a bulk crystal in our DFT code (3 atoms): 5 s on 16 vCPUs (AMD EPYC).", "r²SCAN+rVV10 relaxation of a slab in our DFT code, 4 runs (52 to 241 atoms): 282 to 10,992 s each on 16 vCPUs (AMD EPYC, Intel Xeon).", "r²SCAN+rVV10 single point of a slab in our DFT code, 2 runs (52 to 241 atoms): 284 to 4,155 s each on 16 vCPUs (AMD EPYC).", "r²SCAN+rVV10 relaxation of a slab in our DFT code (189 atoms): 51 s on 16 vCPUs (AMD EPYC).", "r²SCAN+rVV10 single point of a slab in our DFT code (189 atoms): 120 s on 16 vCPUs (AMD EPYC)."]}